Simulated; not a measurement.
{"material": "amorphous Si₁₆Te₈₄", "family": "chalcogenide glasses", "design": {"Ge": 0, "As": 0, "Sb": 0, "Si": 16, "Ga": 0, "chalcogens": {"Te": 100}}, "nominal_atomic_percent": {"Si": 16, "Te": 84.0}, "method": "One small cell of this glass, which a learned potential quenched from the melt. r²SCAN-D3 in the DFT code relaxed the atoms without spin, in a cell whose volume the potential had set, and HSE06 was run on the result. A gap lies between a cell's highest filled and lowest empty levels at Γ. The gap without tail states leaves about four orbitals per hundred atoms out of each band. The formation energy is from the elements' crystals, with no correction. The quench is many orders of magnitude faster than any real melt's, and the glass has no hydrogen or pores, so a deposited film may be denser or lighter. This composition may crystallise or unmix when it is really melted. In tests r²SCAN-D3 lowered the potential's resting cells by 20 to 75 meV/atom, so the potential's structures are approximate.", "check_against_measurements": "None of these values has been checked against measurements.", "atoms_in_the_cell": {"Si": 13, "Te": 68}, "shows_crystalline_order": false, "formation_energy_ev_per_atom": 0.077, "r2scan_gap_ev": 0.655, "r2scan_gap_without_tail_states_ev": 0.973, "hse06_gap_ev": 0.959, "hse06_gap_without_tail_states_ev": 1.312, "relaxation": {"converged": true, "steps": 42, "energy_change_ev": -3.309, "largest_force_left_ev_per_angstrom": 0.043}, "structure_from_the_learned_potential": {"cubic_cell_side_angstrom": 14.354, "positions_angstrom": {"Si": [[8.982, 7.158, 8.177], [2.916, 3.668, 6.901], [3.894, 12.95, 4.223], [5.985, 4.484, 12.278], [10.542, 8.701, 9.009], [8.479, 2.015, 13.089], [11.891, 5.613, 7.679], [7.867, 2.455, 3.035], [9.091, 4.025, 14.183], [12.216, 1.114, 12.728], [11.435, 4.432, 14.192], [1.26, 14.257, 12.307], [2.141, 7.516, 13.969]], "Te": [[0.085, 12.445, 13.669], [7.443, 10.415, 10.019], [11.95, 7.936, 13.632], [4.408, 10.347, 0.382], [10.603, 10.539, 7.262], [5.032, 12.552, 7.884], [1.716, 2.416, 5.046], [1.957, 5.947, 7.458], [8.281, 2.528, 5.537], [4.601, 5.473, 10.408], [0.725, 12.202, 7.826], [6.175, 13.55, 3.278], [12.479, 10.115, 1.987], [0.448, 6.775, 4.196], [2.963, 2.055, 8.884], [12.912, 2.454, 0.397], [1.472, 9.62, 7.198], [11.748, 13.083, 13.392], [5.244, 4.338, 6.109], [7.242, 10.669, 14.317], [1.193, 7.738, 11.666], [3.0, 13.31, 10.745], [11.007, 2.01, 5.16], [6.739, 7.665, 9.132], [1.584, 9.525, 1.019], [7.505, 12.817, 6.637], [8.913, 7.346, 5.665], [5.504, 1.82, 2.472], [8.314, 4.762, 2.141], [9.951, 10.642, 3.107], [11.446, 6.227, 5.241], [10.544, 12.854, 4.803], [11.75, 6.293, 1.539], [3.68, 13.392, 0.427], [13.966, 1.196, 10.909], [13.667, 3.884, 8.09], [12.293, 5.609, 12.125], [1.259, 5.381, 0.597], [13.869, 4.152, 4.315], [2.764, 5.99, 2.885], [1.985, 13.381, 2.65], [2.409, 10.358, 11.29], [3.605, 9.361, 9.003], [11.256, 12.598, 9.011], [4.689, 7.423, 13.986], [11.92, 1.704, 7.781], [9.783, 9.486, 11.27], [9.626, 0.819, 2.215], [8.195, 5.695, 12.493], [6.321, 7.86, 3.182], [13.342, 13.082, 4.481], [8.425, 0.141, 8.692], [6.684, 10.392, 4.354], [13.566, 11.371, 9.976], [2.553, 1.461, 13.799], [10.322, 2.037, 11.346], [7.539, 13.207, 10.989], [13.844, 10.352, 4.416], [4.238, 6.942, 6.003], [8.157, 8.35, 1.134], [6.365, 2.054, 11.725], [2.439, 3.809, 10.993], [3.905, 10.484, 4.79], [12.809, 7.611, 8.955], [3.579, 0.049, 6.285], [4.868, 4.579, 0.176], [8.336, 14.176, 14.307], [9.728, 4.829, 8.703]]}}, "structure_relaxed_by_dft": {"cubic_cell_side_angstrom": 14.354, "positions_angstrom": {"Si": [[9.138, 7.44, 8.617], [2.433, 3.227, 6.499], [4.286, 12.927, 4.166], [5.942, 4.68, 11.757], [10.866, 8.727, 9.623], [8.426, 2.25, 12.732], [11.863, 5.718, 7.654], [8.088, 2.148, 2.902], [8.793, 4.201, 13.962], [12.198, 1.321, 12.859], [11.117, 4.558, 14.093], [1.107, 0.159, 12.712], [2.184, 7.493, 13.951]], "Te": [[14.309, 12.587, 13.938], [7.262, 10.476, 11.317], [12.938, 7.598, 13.4], [4.068, 10.427, 0.011], [10.7, 10.673, 7.894], [4.833, 12.464, 8.05], [0.963, 2.484, 4.521], [1.96, 5.65, 6.991], [8.583, 2.463, 5.354], [4.558, 5.502, 9.804], [1.17, 11.291, 7.536], [6.493, 13.074, 2.952], [12.179, 10.254, 2.165], [0.668, 6.994, 3.549], [2.553, 1.822, 8.642], [12.677, 2.721, 0.571], [2.428, 8.93, 8.136], [11.627, 13.274, 13.416], [4.824, 3.384, 5.581], [7.408, 10.962, 14.136], [1.263, 8.025, 11.671], [3.173, 13.721, 11.514], [11.369, 2.158, 4.848], [6.811, 7.884, 9.301], [1.709, 9.359, 1.235], [7.442, 11.74, 7.576], [9.505, 8.329, 6.227], [5.791, 1.329, 2.339], [8.13, 4.538, 2.032], [9.643, 10.709, 3.17], [11.509, 6.455, 5.249], [10.242, 12.753, 5.071], [11.262, 6.589, 1.209], [3.252, 13.549, 0.427], [13.981, 1.333, 11.083], [13.55, 3.928, 8.172], [12.066, 5.309, 11.884], [0.982, 5.38, 0.052], [13.537, 4.61, 3.987], [2.733, 5.58, 2.544], [2.139, 13.544, 3.048], [2.095, 10.913, 11.8], [4.208, 9.909, 10.057], [11.183, 12.931, 9.593], [4.743, 7.284, 13.852], [12.161, 1.647, 7.421], [10.974, 9.412, 12.051], [9.764, 0.561, 1.952], [8.079, 5.959, 12.248], [5.886, 8.127, 2.479], [12.953, 13.001, 4.762], [8.63, 13.92, 9.102], [6.478, 9.713, 4.831], [14.079, 11.294, 9.876], [1.909, 1.709, 0.13], [10.533, 2.412, 11.287], [6.84, 13.3, 11.241], [13.48, 10.313, 4.613], [4.159, 6.119, 5.268], [8.143, 8.577, 0.985], [6.598, 2.348, 11.003], [2.421, 3.828, 10.546], [3.84, 10.534, 4.684], [13.013, 7.595, 8.889], [4.357, 0.148, 6.153], [4.682, 4.458, 13.902], [8.382, 0.013, 13.899], [9.647, 4.99, 8.572]]}}, "run_times": ["a learned potential's quench at 0.5 K/ps in LAMMPS, 4 melts to a run, 4 runs (400 atoms): 4,184 to 6,416 s each on 4 vCPUs (AMD EPYC).", "a learned potential's quench of 6 small cells in LAMMPS (81 atoms): 201 s on 4 vCPUs (AMD EPYC).", "r²SCAN-D3 relaxation, 6 runs (81 atoms): 338 to 1,025 s each on 16 vCPUs (AMD EPYC, Intel Xeon).", "r²SCAN-D3 single point, 6 runs (81 atoms): 10 to 18 s each on 16 vCPUs (AMD EPYC, Intel Xeon).", "HSE06 single point, 6 runs (81 atoms): 44 to 83 s each on 16 vCPUs (AMD EPYC, Intel Xeon)."]}